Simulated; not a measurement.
{"series": "Thermal ALD on NbSi₂(10-12) with SiH3Cl", "what_changes": "the metal's precursor", "about": "These values are gathered from the members' own records, and the series may have further members that aren't given here. A pair of members is compared in the methods that have both. The methods disagree on it if two put it in opposite orders, each by more than any stated margin, and it's otherwise too close to tell if one is within that margin. Signs are counted likewise. A percentage is null where the mean size is within the margin. Agreement between methods doesn't show that they're right.", "quantities": [{"quantity": "the lowest temperature at which the film grows, limited or not, in K", "methods_and_checks": ["Our own mean-field simulations of thermal ALD on one face of the film, every 25 °C from 50 to 650 °C, with rate constants from plane-wave DFT: rev-vdW-DF2's structures and vibrations, and each functional's single points. The model has only the film's own surface and buries free carbon only where a quantity says so, so it can miss the decomposition that ends a real window. It assumes that by-products never return, so that an uphill cycle can run, that a dose of Si or B limits itself, and that just one layer of a compound film can react in a cycle, and mixes freely. It also assumes that H and a co-reactant's own species don't crowd the precursor's, though in DFT's layers they do. Many windows rest on that, so a note gives rev-vdW-DF2's value with shared crowding where it differs. Each cycle has its own list of steps, whose choice can change a carbon-bearing precursor's growth hundreds of times, and decide whether there is any. A full layer can jam, since a step's products need their whole size in it, which can give a false lack of growth. Growth can be very sensitive to those sizes: making one residue 7% smaller cut one cycle's a hundredfold, and giving fragments that differ only in H their own sizes, in place of one, moved some onsets by over 200 K, in several functionals alike. Growth counts as the film's where it's near its composition, the precursor doesn't go on depositing with its residues, and no one foreign solid stays favoured, with over one atom a nm² of its foreign elements on the face, through all the doses (in unlimited growth, the precursor's) of the last cycle, or of most of the last ones where they swing. One usually is after some dose, so a real film may be impure. Growth doesn't count as self-limited where a longer dose of the precursor, or of a co-reactant with Al or Zn, was found to raise the deposit steeply, to several layers. All four functionals put every checked deposition from a halide, a carbonyl or RuO4 too far uphill, by about half of its enthalpy's mean size, so a lack of growth, or etching, may be false even where they agree. This model missed our pass mark against published processes (70% of each outcome right, and temperatures within 50 K, better than guessing their median and 75% in order). So did an earlier version, whose cases guided its changes. It ran at its own doses, on flat faces, and is fitted to no case, but wasn't built blind to any. Growth counted, self-limited or not, at any temperature that the paper tried, unless one foreign solid stayed favoured. The figures are rev-vdW-DF2's. Its new cases are too few for a pass. Of 6 processes that grew the metal, it grew it in 3, but all of those are just old cases with one more dose. In 6 that grew an oxide or a nitride, it grew no metal, but nothing else either. For 7 precursors, its temperatures of decomposition were a mean 219 K from the published ones (42% of the absolute temperature; +162 K with its sign), or 120 K (23%; +40 K) if their carbon can become graphite, against 85 K for guessing their median. Many of the published ones are only upper bounds, and one is disputed. On the old cases, which are no test of the changes, it grew the metal in 19 of the 24 that did (RPBE in 4, and rev-vdW-DF2 in 2 if every adsorbate crowds every other), and wrongly in 3 of the 11 that didn't. It was off by 78 K (16%; +58 K) in 18 lowest reported temperatures of growth, against 47 K for guessing, and by 267 K (50%; +255 K) in 8 of decomposition, or 126 K (24%; +37 K) with graphite, against 86 K. Temperatures outside 50 to 650 °C count as those ends, and without graphite 9 of the 15 precursors didn't decompose below 650 °C. Most of the processes that grew the metal burn the ligands of Ru, Rh or Ir, and none confirms the model's growth from a chloride, or of a silicide or an aluminide. The model also missed our pass mark on published processes for Co, Cu, Ni, Pt, W and four nitrides, with no silicide or aluminide among them. They were listed beforehand, but the model was then changed after runs on closely related cycles, and a few weren't calculated. In rev-vdW-DF2 it grew the metal in 13 of 15 that did (7 if every adsorbate crowds every other, and 4 in RPBE), though two of those were only a Cu precursor's own decomposition. The count stayed at 13 until more of nitrogen's steps were added, which made it 14, but that came after these results had been seen, so the gain is no test. It grew the metal in just 2 of 12 more that had been set aside as poorer tests. It grew a conducting nitride in 2 of 10 that did, and only from 450 °C. Of 28 that gave an oxide, another nitride or nothing, it wrongly grew the conductor in 11 (4 with that crowding), and nothing in 14. With O₂ or O₃ as the only co-reactant, all 12 processes of Co, Cu, Ni and W really gave oxides, but it gave the metal in 7. It was off by a mean 122 K (23% of the absolute temperature; +89 K with its sign) in 11 lowest reported temperatures of growth, most of all on the nitrides, against 79 K for guessing their median. In 11 temperatures of decomposition, many only bounds and none on Cu or Ni, it was off by 264 K (51%; +264 K), or 135 K (26%; +84 K) with graphite, against 66 K. Those figures count as 650 °C the 2 that didn't grow below that, and the 7 that didn't decompose (1 with graphite)."], "members": [{"member": "Nb(CH3)3Cl2", "note": "None up to 923 K in rev-vdW-DF2, r²SCAN+rVV10, optB88-vdW and RPBE. With shared crowding, 473 K. The cycles already deposit from 548 K in rev-vdW-DF2 (solid SiC), 598 K in r²SCAN+rVV10 (solid SiC) and 548 K in optB88-vdW (solid SiC), and only the favouring of that solid keeps this from counting. How much of it would form wasn't calculated. Any metal from the precursor by itself grows at this compound face's rates, though it would soon cover the face, so such growth may be false. The precursor's carbon has no sink in the model's main runs, so any that stays shuts the face, and limits the growth by assumption. A lack of deposition by the precursor alone, or a window's upper end, is therefore no sign that it's stable. Whether the film grows up to 400 °C in rev-vdW-DF2 is reversed if a metal atom can join or leave the film with one halogen, as at a kink. Near or below the simulated amounts of Si* and SiCl*, DFT's layers rebuild the face or react, so their saturation is unsure, and a real face may go on reacting."}, {"member": "Nb(CH3O)5", "note": "None up to 923 K in rev-vdW-DF2, r²SCAN+rVV10, optB88-vdW and RPBE. The cycles already deposit from 398 K in r²SCAN+rVV10 (solid SiO2) and 423 K in optB88-vdW (solid SiC), and only the favouring of that solid keeps this from counting. How much of it would form wasn't calculated. The precursor's carbon has no sink in the model's main runs, so any that stays shuts the face, and limits the growth by assumption. A lack of deposition by the precursor alone, or a window's upper end, is therefore no sign that it's stable. In the other limit, if its carbon can also become graphite with no barrier, which may be too easy, the precursor alone still stops up to 650 °C in rev-vdW-DF2. Other residues, or fragments that don't reach bare C, can still shut the face, so that is no sign of stability either. Near or below the simulated amounts of O*, Si* and SiCl*, DFT's layers rebuild the face or react, so their saturation is unsure, and a real face may go on reacting."}, {"member": "Nb(N(CH3)2)5", "note": "None up to 923 K in rev-vdW-DF2, r²SCAN+rVV10, optB88-vdW and RPBE. The cycles already deposit from 798 K in r²SCAN+rVV10 (solid SiC), and only the favouring of that solid keeps this from counting. How much of it would form wasn't calculated. Any metal from the precursor by itself grows at this compound face's rates, though it would soon cover the face, so such growth may be false. The precursor's carbon has no sink in the model's main runs, so any that stays shuts the face, and limits the growth by assumption. A lack of deposition by the precursor alone, or a window's upper end, is therefore no sign that it's stable. In the other limit, if its carbon can also become graphite with no barrier, which may be too easy, the precursor alone first goes on depositing at 475 °C in rev-vdW-DF2. Near or below the simulated amounts of NH*, N*, Si* and SiCl*, DFT's layers rebuild the face or react, so their saturation is unsure, and a real face may go on reacting."}, {"member": "NbBr5", "note": "None up to 923 K in rev-vdW-DF2, r²SCAN+rVV10 and RPBE. That rate is an upper bound, and the pressure can be several powers of ten off, so any etching, onset or end of growth there is unsure. In rev-vdW-DF2 at 175 to 400 °C a dose converts or removes nearly all of the main solid in the one layer within reach, so with a deeper reach it might go on. Near or below the simulated amounts of Br*, Cl*, H* and Si*, DFT's layers rebuild the face or react, so their saturation is unsure, and a real face may go on reacting.", "optB88-vdW": 373.0}, {"member": "NbCl5", "note": "None up to 923 K in rev-vdW-DF2, r²SCAN+rVV10 and optB88-vdW. That rate is an upper bound, and the pressure can be several powers of ten off, so any etching, onset or end of growth there is unsure. Whether the film grows up to 400 °C in rev-vdW-DF2 is reversed if a metal atom can join or leave the film with one halogen, as at a kink. In rev-vdW-DF2 at 200 to 400 °C a dose converts or removes nearly all of the main solid in the one layer within reach, so with a deeper reach it might go on. Near or below the simulated amounts of Cl* and Si*, DFT's layers rebuild the face or react, so their saturation is unsure, and a real face may go on reacting.", "RPBE": 473.0}, {"member": "NbCp(CO)4", "note": "None up to 923 K in rev-vdW-DF2, r²SCAN+rVV10, optB88-vdW and RPBE. The precursor's carbon has no sink in the model's main runs, so any that stays shuts the face, and limits the growth by assumption. A lack of deposition by the precursor alone, or a window's upper end, is therefore no sign that it's stable. In the other limit, if its carbon can also become graphite with no barrier, which may be too easy, the precursor alone first goes on depositing at 650 °C in rev-vdW-DF2. Near or below the simulated amounts of Nb(Cp)*, Si* and SiCl*, DFT's layers rebuild the face or react, so their saturation is unsure, and a real face may go on reacting."}, {"member": "NbF5", "note": "None up to 923 K in RPBE. With shared crowding, 398 K. At 125 °C in optB88-vdW the cycles don't settle, but swing, and their mean is given. Such swings need the model's uniform layer, and may not be real. In rev-vdW-DF2 at 150 to 400 °C a dose converts or removes nearly all of the main solid in the one layer within reach, so with a deeper reach it might go on. Near or below the simulated amounts of Cl*, H* and Si*, DFT's layers rebuild the face or react, so their saturation is unsure, and a real face may go on reacting.", "rev-vdW-DF2": 373.0, "r²SCAN+rVV10": 448.0, "optB88-vdW": 398.0}, {"member": "NbH3Cp2", "note": "None up to 923 K in rev-vdW-DF2, r²SCAN+rVV10, optB88-vdW and RPBE. The precursor's carbon has no sink in the model's main runs, so any that stays shuts the face, and limits the growth by assumption. A lack of deposition by the precursor alone, or a window's upper end, is therefore no sign that it's stable. In the other limit, if its carbon can also become graphite with no barrier, which may be too easy, the precursor alone first goes on depositing at 625 °C in rev-vdW-DF2. Near or below the simulated amounts of Nb(Cp)*, Si* and SiCl*, DFT's layers rebuild the face or react, so their saturation is unsure, and a real face may go on reacting."}, {"member": "NbI5", "note": "None up to 923 K in r²SCAN+rVV10 and RPBE. With shared crowding, none. That rate is an upper bound, and the pressure can be several powers of ten off, so any etching, onset or end of growth there is unsure. In rev-vdW-DF2 NbI5's dose is over 10,000 times its vapour pressure at 50 to 75 °C, so it would probably just condense there. The model doesn't let it, so any growth there may be false. In rev-vdW-DF2 at 150 to 400 °C a dose converts or removes nearly all of the main solid in the one layer within reach, so with a deeper reach it might go on. Near or below the simulated amounts of Cl*, I* and Si*, DFT's layers rebuild the face or react, so their saturation is unsure, and a real face may go on reacting.", "rev-vdW-DF2": 373.0, "optB88-vdW": 373.0}], "agreement": {"margin": 25.0, "all methods but RPBE": {"on_each_member's_sign": {"agree": 2, "disagree": 0}, "on_each_pair's_order": {"agree": 0, "disagree": 0, "too_close_to_tell": 1}}, "all methods": {"on_each_member's_sign": {"agree": 2, "disagree": 0}, "on_each_pair's_order": {"agree": 0, "disagree": 0, "too_close_to_tell": 1}}, "rev-vdW-DF2 against optB88-vdW": {"on_each_member's_sign": {"agree": 2, "disagree": 0}, "on_each_pair's_order": {"agree": 0, "disagree": 0, "too_close_to_tell": 1}, "mean_difference": -12.5, "mean_absolute_difference_as_percent_of_the_mean_size": 3.2, "mean_absolute_difference_in_changes_between_members_as_percent_of_their_mean_size": null}}}, {"quantity": "the lowest temperature at which the precursor by itself goes on depositing its metal, or a carbide, nitride, oxide or phosphide of it, in K", "methods_and_checks": ["Our own mean-field simulations of thermal ALD on one face of the film, every 25 °C from 50 to 650 °C, with rate constants from plane-wave DFT: rev-vdW-DF2's structures and vibrations, and each functional's single points. The model has only the film's own surface and buries free carbon only where a quantity says so, so it can miss the decomposition that ends a real window. It assumes that by-products never return, so that an uphill cycle can run, that a dose of Si or B limits itself, and that just one layer of a compound film can react in a cycle, and mixes freely. It also assumes that H and a co-reactant's own species don't crowd the precursor's, though in DFT's layers they do. Many windows rest on that, so a note gives rev-vdW-DF2's value with shared crowding where it differs. Each cycle has its own list of steps, whose choice can change a carbon-bearing precursor's growth hundreds of times, and decide whether there is any. A full layer can jam, since a step's products need their whole size in it, which can give a false lack of growth. Growth can be very sensitive to those sizes: making one residue 7% smaller cut one cycle's a hundredfold, and giving fragments that differ only in H their own sizes, in place of one, moved some onsets by over 200 K, in several functionals alike. Growth counts as the film's where it's near its composition, the precursor doesn't go on depositing with its residues, and no one foreign solid stays favoured, with over one atom a nm² of its foreign elements on the face, through all the doses (in unlimited growth, the precursor's) of the last cycle, or of most of the last ones where they swing. One usually is after some dose, so a real film may be impure. Growth doesn't count as self-limited where a longer dose of the precursor, or of a co-reactant with Al or Zn, was found to raise the deposit steeply, to several layers. All four functionals put every checked deposition from a halide, a carbonyl or RuO4 too far uphill, by about half of its enthalpy's mean size, so a lack of growth, or etching, may be false even where they agree. This model missed our pass mark against published processes (70% of each outcome right, and temperatures within 50 K, better than guessing their median and 75% in order). So did an earlier version, whose cases guided its changes. It ran at its own doses, on flat faces, and is fitted to no case, but wasn't built blind to any. Growth counted, self-limited or not, at any temperature that the paper tried, unless one foreign solid stayed favoured. The figures are rev-vdW-DF2's. Its new cases are too few for a pass. Of 6 processes that grew the metal, it grew it in 3, but all of those are just old cases with one more dose. In 6 that grew an oxide or a nitride, it grew no metal, but nothing else either. For 7 precursors, its temperatures of decomposition were a mean 219 K from the published ones (42% of the absolute temperature; +162 K with its sign), or 120 K (23%; +40 K) if their carbon can become graphite, against 85 K for guessing their median. Many of the published ones are only upper bounds, and one is disputed. On the old cases, which are no test of the changes, it grew the metal in 19 of the 24 that did (RPBE in 4, and rev-vdW-DF2 in 2 if every adsorbate crowds every other), and wrongly in 3 of the 11 that didn't. It was off by 78 K (16%; +58 K) in 18 lowest reported temperatures of growth, against 47 K for guessing, and by 267 K (50%; +255 K) in 8 of decomposition, or 126 K (24%; +37 K) with graphite, against 86 K. Temperatures outside 50 to 650 °C count as those ends, and without graphite 9 of the 15 precursors didn't decompose below 650 °C. Most of the processes that grew the metal burn the ligands of Ru, Rh or Ir, and none confirms the model's growth from a chloride, or of a silicide or an aluminide. The model also missed our pass mark on published processes for Co, Cu, Ni, Pt, W and four nitrides, with no silicide or aluminide among them. They were listed beforehand, but the model was then changed after runs on closely related cycles, and a few weren't calculated. In rev-vdW-DF2 it grew the metal in 13 of 15 that did (7 if every adsorbate crowds every other, and 4 in RPBE), though two of those were only a Cu precursor's own decomposition. The count stayed at 13 until more of nitrogen's steps were added, which made it 14, but that came after these results had been seen, so the gain is no test. It grew the metal in just 2 of 12 more that had been set aside as poorer tests. It grew a conducting nitride in 2 of 10 that did, and only from 450 °C. Of 28 that gave an oxide, another nitride or nothing, it wrongly grew the conductor in 11 (4 with that crowding), and nothing in 14. With O₂ or O₃ as the only co-reactant, all 12 processes of Co, Cu, Ni and W really gave oxides, but it gave the metal in 7. It was off by a mean 122 K (23% of the absolute temperature; +89 K with its sign) in 11 lowest reported temperatures of growth, most of all on the nitrides, against 79 K for guessing their median. In 11 temperatures of decomposition, many only bounds and none on Cu or Ni, it was off by 264 K (51%; +264 K), or 135 K (26%; +84 K) with graphite, against 66 K. Those figures count as 650 °C the 2 that didn't grow below that, and the 7 that didn't decompose (1 with graphite)."], "members": [{"member": "Nb(CH3)3Cl2", "note": "No temperature can be given in RPBE. With shared crowding, 573 K. Any metal from the precursor by itself grows at this compound face's rates, though it would soon cover the face, so such growth may be false. The precursor's carbon has no sink in the model's main runs, so any that stays shuts the face, and limits the growth by assumption. A lack of deposition by the precursor alone, or a window's upper end, is therefore no sign that it's stable.", "rev-vdW-DF2": 598.0, "r²SCAN+rVV10": 673.0, "optB88-vdW": 623.0}, {"member": "Nb(CH3O)5", "note": "No temperature can be given in rev-vdW-DF2, r²SCAN+rVV10, optB88-vdW and RPBE. The precursor's carbon has no sink in the model's main runs, so any that stays shuts the face, and limits the growth by assumption. A lack of deposition by the precursor alone, or a window's upper end, is therefore no sign that it's stable. In the other limit, if its carbon can also become graphite with no barrier, which may be too easy, the precursor alone still stops up to 650 °C in rev-vdW-DF2. Other residues, or fragments that don't reach bare C, can still shut the face, so that is no sign of stability either. Near or below the simulated amounts of O*, DFT's layers rebuild the face or react, so their saturation is unsure, and a real face may go on reacting."}, {"member": "Nb(N(CH3)2)5", "note": "No temperature can be given in RPBE. With shared crowding, 723 K. Any metal from the precursor by itself grows at this compound face's rates, though it would soon cover the face, so such growth may be false. The precursor's carbon has no sink in the model's main runs, so any that stays shuts the face, and limits the growth by assumption. A lack of deposition by the precursor alone, or a window's upper end, is therefore no sign that it's stable. In the other limit, if its carbon can also become graphite with no barrier, which may be too easy, the precursor alone first goes on depositing at 475 °C in rev-vdW-DF2. Near or below the simulated amounts of NH* and N*, DFT's layers rebuild the face or react, so their saturation is unsure, and a real face may go on reacting.", "rev-vdW-DF2": 748.0, "r²SCAN+rVV10": 698.0, "optB88-vdW": 673.0}, {"member": "NbBr5", "note": "None up to 923 K in rev-vdW-DF2, r²SCAN+rVV10, optB88-vdW and RPBE. That rate is an upper bound, and the pressure can be several powers of ten off, so any etching, onset or end of growth there is unsure. Near or below the simulated amounts of Br*, DFT's layers rebuild the face or react, so their saturation is unsure, and a real face may go on reacting."}, {"member": "NbCl5", "note": "None up to 923 K in rev-vdW-DF2, r²SCAN+rVV10, optB88-vdW and RPBE. That rate is an upper bound, and the pressure can be several powers of ten off, so any etching, onset or end of growth there is unsure. Near or below the simulated amounts of Cl*, DFT's layers rebuild the face or react, so their saturation is unsure, and a real face may go on reacting."}, {"member": "NbCp(CO)4", "note": "No temperature can be given in rev-vdW-DF2, r²SCAN+rVV10, optB88-vdW and RPBE. The precursor's carbon has no sink in the model's main runs, so any that stays shuts the face, and limits the growth by assumption. A lack of deposition by the precursor alone, or a window's upper end, is therefore no sign that it's stable. In the other limit, if its carbon can also become graphite with no barrier, which may be too easy, the precursor alone first goes on depositing at 650 °C in rev-vdW-DF2. Near or below the simulated amounts of Nb(Cp)*, DFT's layers rebuild the face or react, so their saturation is unsure, and a real face may go on reacting."}, {"member": "NbF5", "note": "None up to 923 K in rev-vdW-DF2, r²SCAN+rVV10, optB88-vdW and RPBE."}, {"member": "NbH3Cp2", "note": "No temperature can be given in rev-vdW-DF2, r²SCAN+rVV10, optB88-vdW and RPBE. The precursor's carbon has no sink in the model's main runs, so any that stays shuts the face, and limits the growth by assumption. A lack of deposition by the precursor alone, or a window's upper end, is therefore no sign that it's stable. In the other limit, if its carbon can also become graphite with no barrier, which may be too easy, the precursor alone first goes on depositing at 625 °C in rev-vdW-DF2. Near or below the simulated amounts of Nb(Cp)*, DFT's layers rebuild the face or react, so their saturation is unsure, and a real face may go on reacting."}, {"member": "NbI5", "note": "None up to 923 K in rev-vdW-DF2, r²SCAN+rVV10, optB88-vdW and RPBE. NbI4 leaves as fast as its vapour pressure in the model allows at 75 °C in rev-vdW-DF2; 75 °C in r²SCAN+rVV10; 125 °C in optB88-vdW. That rate is an upper bound, and the pressure can be several powers of ten off, so any etching, onset or end of growth there is unsure. In rev-vdW-DF2 NbI5's dose is over 10,000 times its vapour pressure at 50 to 75 °C, so it would probably just condense there. The model doesn't let it, so any growth there may be false. Near or below the simulated amounts of I*, DFT's layers rebuild the face or react, so their saturation is unsure, and a real face may go on reacting."}], "agreement": {"margin": 25.0, "all methods": {"on_each_member's_sign": {"agree": 2, "disagree": 0}, "on_each_pair's_order": {"agree": 0, "disagree": 0, "too_close_to_tell": 1}}, "r²SCAN+rVV10 against rev-vdW-DF2": {"on_each_member's_sign": {"agree": 2, "disagree": 0}, "on_each_pair's_order": {"agree": 0, "disagree": 0, "too_close_to_tell": 1}, "mean_difference": 12.5, "mean_absolute_difference_as_percent_of_the_mean_size": 9.3, "mean_absolute_difference_in_changes_between_members_as_percent_of_their_mean_size": 83.3}, "optB88-vdW against rev-vdW-DF2": {"on_each_member's_sign": {"agree": 2, "disagree": 0}, "on_each_pair's_order": {"agree": 1, "disagree": 0}, "mean_difference": -25.0, "mean_absolute_difference_as_percent_of_the_mean_size": 7.4, "mean_absolute_difference_in_changes_between_members_as_percent_of_their_mean_size": 66.7}}}, {"quantity": "the lowest temperature at which one dose of the precursor by itself leaves a C atom a nm² in broken ligands, in K", "methods_and_checks": ["Our own mean-field simulations of thermal ALD on one face of the film, every 25 °C from 50 to 650 °C, with rate constants from plane-wave DFT: rev-vdW-DF2's structures and vibrations, and each functional's single points. The model has only the film's own surface and buries free carbon only where a quantity says so, so it can miss the decomposition that ends a real window. It assumes that by-products never return, so that an uphill cycle can run, that a dose of Si or B limits itself, and that just one layer of a compound film can react in a cycle, and mixes freely. It also assumes that H and a co-reactant's own species don't crowd the precursor's, though in DFT's layers they do. Many windows rest on that, so a note gives rev-vdW-DF2's value with shared crowding where it differs. Each cycle has its own list of steps, whose choice can change a carbon-bearing precursor's growth hundreds of times, and decide whether there is any. A full layer can jam, since a step's products need their whole size in it, which can give a false lack of growth. Growth can be very sensitive to those sizes: making one residue 7% smaller cut one cycle's a hundredfold, and giving fragments that differ only in H their own sizes, in place of one, moved some onsets by over 200 K, in several functionals alike. Growth counts as the film's where it's near its composition, the precursor doesn't go on depositing with its residues, and no one foreign solid stays favoured, with over one atom a nm² of its foreign elements on the face, through all the doses (in unlimited growth, the precursor's) of the last cycle, or of most of the last ones where they swing. One usually is after some dose, so a real film may be impure. Growth doesn't count as self-limited where a longer dose of the precursor, or of a co-reactant with Al or Zn, was found to raise the deposit steeply, to several layers. All four functionals put every checked deposition from a halide, a carbonyl or RuO4 too far uphill, by about half of its enthalpy's mean size, so a lack of growth, or etching, may be false even where they agree. This model missed our pass mark against published processes (70% of each outcome right, and temperatures within 50 K, better than guessing their median and 75% in order). So did an earlier version, whose cases guided its changes. It ran at its own doses, on flat faces, and is fitted to no case, but wasn't built blind to any. Growth counted, self-limited or not, at any temperature that the paper tried, unless one foreign solid stayed favoured. The figures are rev-vdW-DF2's. Its new cases are too few for a pass. Of 6 processes that grew the metal, it grew it in 3, but all of those are just old cases with one more dose. In 6 that grew an oxide or a nitride, it grew no metal, but nothing else either. For 7 precursors, its temperatures of decomposition were a mean 219 K from the published ones (42% of the absolute temperature; +162 K with its sign), or 120 K (23%; +40 K) if their carbon can become graphite, against 85 K for guessing their median. Many of the published ones are only upper bounds, and one is disputed. On the old cases, which are no test of the changes, it grew the metal in 19 of the 24 that did (RPBE in 4, and rev-vdW-DF2 in 2 if every adsorbate crowds every other), and wrongly in 3 of the 11 that didn't. It was off by 78 K (16%; +58 K) in 18 lowest reported temperatures of growth, against 47 K for guessing, and by 267 K (50%; +255 K) in 8 of decomposition, or 126 K (24%; +37 K) with graphite, against 86 K. Temperatures outside 50 to 650 °C count as those ends, and without graphite 9 of the 15 precursors didn't decompose below 650 °C. Most of the processes that grew the metal burn the ligands of Ru, Rh or Ir, and none confirms the model's growth from a chloride, or of a silicide or an aluminide. The model also missed our pass mark on published processes for Co, Cu, Ni, Pt, W and four nitrides, with no silicide or aluminide among them. They were listed beforehand, but the model was then changed after runs on closely related cycles, and a few weren't calculated. In rev-vdW-DF2 it grew the metal in 13 of 15 that did (7 if every adsorbate crowds every other, and 4 in RPBE), though two of those were only a Cu precursor's own decomposition. The count stayed at 13 until more of nitrogen's steps were added, which made it 14, but that came after these results had been seen, so the gain is no test. It grew the metal in just 2 of 12 more that had been set aside as poorer tests. It grew a conducting nitride in 2 of 10 that did, and only from 450 °C. Of 28 that gave an oxide, another nitride or nothing, it wrongly grew the conductor in 11 (4 with that crowding), and nothing in 14. With O₂ or O₃ as the only co-reactant, all 12 processes of Co, Cu, Ni and W really gave oxides, but it gave the metal in 7. It was off by a mean 122 K (23% of the absolute temperature; +89 K with its sign) in 11 lowest reported temperatures of growth, most of all on the nitrides, against 79 K for guessing their median. In 11 temperatures of decomposition, many only bounds and none on Cu or Ni, it was off by 264 K (51%; +264 K), or 135 K (26%; +84 K) with graphite, against 66 K. Those figures count as 650 °C the 2 that didn't grow below that, and the 7 that didn't decompose (1 with graphite)."], "members": [{"member": "Nb(CH3)3Cl2", "note": "None up to 923 K in RPBE. Perhaps lower in rev-vdW-DF2, r²SCAN+rVV10 and optB88-vdW. With shared crowding, 398 K. Any metal from the precursor by itself grows at this compound face's rates, though it would soon cover the face, so such growth may be false. The precursor's carbon has no sink in the model's main runs, so any that stays shuts the face, and limits the growth by assumption. A lack of deposition by the precursor alone, or a window's upper end, is therefore no sign that it's stable.", "rev-vdW-DF2": 323.0, "r²SCAN+rVV10": 323.0, "optB88-vdW": 323.0}, {"member": "Nb(CH3O)5", "note": "None up to 923 K in RPBE. With shared crowding, 473 K. The precursor's carbon has no sink in the model's main runs, so any that stays shuts the face, and limits the growth by assumption. A lack of deposition by the precursor alone, or a window's upper end, is therefore no sign that it's stable. In the other limit, if its carbon can also become graphite with no barrier, which may be too easy, the precursor alone still stops up to 650 °C in rev-vdW-DF2. Other residues, or fragments that don't reach bare C, can still shut the face, so that is no sign of stability either. Near or below the simulated amounts of O*, DFT's layers rebuild the face or react, so their saturation is unsure, and a real face may go on reacting.", "rev-vdW-DF2": 348.0, "r²SCAN+rVV10": 423.0, "optB88-vdW": 348.0}, {"member": "Nb(N(CH3)2)5", "note": "None up to 923 K in RPBE. Perhaps lower in rev-vdW-DF2, r²SCAN+rVV10 and optB88-vdW. Any metal from the precursor by itself grows at this compound face's rates, though it would soon cover the face, so such growth may be false. The precursor's carbon has no sink in the model's main runs, so any that stays shuts the face, and limits the growth by assumption. A lack of deposition by the precursor alone, or a window's upper end, is therefore no sign that it's stable. In the other limit, if its carbon can also become graphite with no barrier, which may be too easy, the precursor alone first goes on depositing at 475 °C in rev-vdW-DF2. Near or below the simulated amounts of NH* and N*, DFT's layers rebuild the face or react, so their saturation is unsure, and a real face may go on reacting.", "rev-vdW-DF2": 323.0, "r²SCAN+rVV10": 323.0, "optB88-vdW": 323.0}, {"member": "NbCp(CO)4", "note": "None up to 923 K in RPBE. With shared crowding, 573 K. The precursor's carbon has no sink in the model's main runs, so any that stays shuts the face, and limits the growth by assumption. A lack of deposition by the precursor alone, or a window's upper end, is therefore no sign that it's stable. In the other limit, if its carbon can also become graphite with no barrier, which may be too easy, the precursor alone first goes on depositing at 650 °C in rev-vdW-DF2. Near or below the simulated amounts of Nb(Cp)*, DFT's layers rebuild the face or react, so their saturation is unsure, and a real face may go on reacting.", "rev-vdW-DF2": 498.0, "r²SCAN+rVV10": 548.0, "optB88-vdW": 548.0}, {"member": "NbH3Cp2", "note": "None up to 923 K in RPBE. Perhaps lower in rev-vdW-DF2, r²SCAN+rVV10 and optB88-vdW. With shared crowding, 473 K. The precursor's carbon has no sink in the model's main runs, so any that stays shuts the face, and limits the growth by assumption. A lack of deposition by the precursor alone, or a window's upper end, is therefore no sign that it's stable. In the other limit, if its carbon can also become graphite with no barrier, which may be too easy, the precursor alone first goes on depositing at 625 °C in rev-vdW-DF2. Near or below the simulated amounts of Nb(Cp)*, DFT's layers rebuild the face or react, so their saturation is unsure, and a real face may go on reacting.", "rev-vdW-DF2": 323.0, "r²SCAN+rVV10": 323.0, "optB88-vdW": 323.0}], "agreement": {"margin": 25.0, "all methods": {"on_each_member's_sign": {"agree": 5, "disagree": 0}, "on_each_pair's_order": {"agree": 4, "disagree": 0, "too_close_to_tell": 6}}, "r²SCAN+rVV10 against rev-vdW-DF2": {"on_each_member's_sign": {"agree": 5, "disagree": 0}, "on_each_pair's_order": {"agree": 4, "disagree": 0, "too_close_to_tell": 6}, "mean_difference": 25.0, "mean_absolute_difference_as_percent_of_the_mean_size": 6.9, "mean_absolute_difference_in_changes_between_members_as_percent_of_their_mean_size": 53.3}, "optB88-vdW against rev-vdW-DF2": {"on_each_member's_sign": {"agree": 5, "disagree": 0}, "on_each_pair's_order": {"agree": 4, "disagree": 0, "too_close_to_tell": 6}, "mean_difference": 10.0, "mean_absolute_difference_as_percent_of_the_mean_size": 2.8, "mean_absolute_difference_in_changes_between_members_as_percent_of_their_mean_size": 26.7}}}, {"quantity": "the lowest temperature at which the precursor by itself goes on depositing if its carbon can also become graphite with no barrier, in K", "methods_and_checks": ["Our own mean-field simulations of thermal ALD on one face of the film, every 25 °C from 50 to 650 °C, with rate constants from plane-wave DFT: rev-vdW-DF2's structures and vibrations, and each functional's single points. The model has only the film's own surface and buries free carbon only where a quantity says so, so it can miss the decomposition that ends a real window. It assumes that by-products never return, so that an uphill cycle can run, that a dose of Si or B limits itself, and that just one layer of a compound film can react in a cycle, and mixes freely. It also assumes that H and a co-reactant's own species don't crowd the precursor's, though in DFT's layers they do. Many windows rest on that, so a note gives rev-vdW-DF2's value with shared crowding where it differs. Each cycle has its own list of steps, whose choice can change a carbon-bearing precursor's growth hundreds of times, and decide whether there is any. A full layer can jam, since a step's products need their whole size in it, which can give a false lack of growth. Growth can be very sensitive to those sizes: making one residue 7% smaller cut one cycle's a hundredfold, and giving fragments that differ only in H their own sizes, in place of one, moved some onsets by over 200 K, in several functionals alike. Growth counts as the film's where it's near its composition, the precursor doesn't go on depositing with its residues, and no one foreign solid stays favoured, with over one atom a nm² of its foreign elements on the face, through all the doses (in unlimited growth, the precursor's) of the last cycle, or of most of the last ones where they swing. One usually is after some dose, so a real film may be impure. Growth doesn't count as self-limited where a longer dose of the precursor, or of a co-reactant with Al or Zn, was found to raise the deposit steeply, to several layers. All four functionals put every checked deposition from a halide, a carbonyl or RuO4 too far uphill, by about half of its enthalpy's mean size, so a lack of growth, or etching, may be false even where they agree. This model missed our pass mark against published processes (70% of each outcome right, and temperatures within 50 K, better than guessing their median and 75% in order). So did an earlier version, whose cases guided its changes. It ran at its own doses, on flat faces, and is fitted to no case, but wasn't built blind to any. Growth counted, self-limited or not, at any temperature that the paper tried, unless one foreign solid stayed favoured. The figures are rev-vdW-DF2's. Its new cases are too few for a pass. Of 6 processes that grew the metal, it grew it in 3, but all of those are just old cases with one more dose. In 6 that grew an oxide or a nitride, it grew no metal, but nothing else either. For 7 precursors, its temperatures of decomposition were a mean 219 K from the published ones (42% of the absolute temperature; +162 K with its sign), or 120 K (23%; +40 K) if their carbon can become graphite, against 85 K for guessing their median. Many of the published ones are only upper bounds, and one is disputed. On the old cases, which are no test of the changes, it grew the metal in 19 of the 24 that did (RPBE in 4, and rev-vdW-DF2 in 2 if every adsorbate crowds every other), and wrongly in 3 of the 11 that didn't. It was off by 78 K (16%; +58 K) in 18 lowest reported temperatures of growth, against 47 K for guessing, and by 267 K (50%; +255 K) in 8 of decomposition, or 126 K (24%; +37 K) with graphite, against 86 K. Temperatures outside 50 to 650 °C count as those ends, and without graphite 9 of the 15 precursors didn't decompose below 650 °C. Most of the processes that grew the metal burn the ligands of Ru, Rh or Ir, and none confirms the model's growth from a chloride, or of a silicide or an aluminide. The model also missed our pass mark on published processes for Co, Cu, Ni, Pt, W and four nitrides, with no silicide or aluminide among them. They were listed beforehand, but the model was then changed after runs on closely related cycles, and a few weren't calculated. In rev-vdW-DF2 it grew the metal in 13 of 15 that did (7 if every adsorbate crowds every other, and 4 in RPBE), though two of those were only a Cu precursor's own decomposition. The count stayed at 13 until more of nitrogen's steps were added, which made it 14, but that came after these results had been seen, so the gain is no test. It grew the metal in just 2 of 12 more that had been set aside as poorer tests. It grew a conducting nitride in 2 of 10 that did, and only from 450 °C. Of 28 that gave an oxide, another nitride or nothing, it wrongly grew the conductor in 11 (4 with that crowding), and nothing in 14. With O₂ or O₃ as the only co-reactant, all 12 processes of Co, Cu, Ni and W really gave oxides, but it gave the metal in 7. It was off by a mean 122 K (23% of the absolute temperature; +89 K with its sign) in 11 lowest reported temperatures of growth, most of all on the nitrides, against 79 K for guessing their median. In 11 temperatures of decomposition, many only bounds and none on Cu or Ni, it was off by 264 K (51%; +264 K), or 135 K (26%; +84 K) with graphite, against 66 K. Those figures count as 650 °C the 2 that didn't grow below that, and the 7 that didn't decompose (1 with graphite)."], "members": [{"member": "Nb(CH3)3Cl2", "note": "No temperature can be given in RPBE. Any metal from the precursor by itself grows at this compound face's rates, though it would soon cover the face, so such growth may be false. The precursor's carbon has no sink in the model's main runs, so any that stays shuts the face, and limits the growth by assumption. A lack of deposition by the precursor alone, or a window's upper end, is therefore no sign that it's stable.", "rev-vdW-DF2": 573.0, "r²SCAN+rVV10": 648.0, "optB88-vdW": 598.0}, {"member": "Nb(CH3O)5", "note": "No temperature can be given in rev-vdW-DF2, r²SCAN+rVV10, optB88-vdW and RPBE. The precursor's carbon has no sink in the model's main runs, so any that stays shuts the face, and limits the growth by assumption. A lack of deposition by the precursor alone, or a window's upper end, is therefore no sign that it's stable. In the other limit, if its carbon can also become graphite with no barrier, which may be too easy, the precursor alone still stops up to 650 °C in rev-vdW-DF2. Other residues, or fragments that don't reach bare C, can still shut the face, so that is no sign of stability either. Near or below the simulated amounts of O*, DFT's layers rebuild the face or react, so their saturation is unsure, and a real face may go on reacting."}, {"member": "Nb(N(CH3)2)5", "note": "No temperature can be given in RPBE. Any metal from the precursor by itself grows at this compound face's rates, though it would soon cover the face, so such growth may be false. The precursor's carbon has no sink in the model's main runs, so any that stays shuts the face, and limits the growth by assumption. A lack of deposition by the precursor alone, or a window's upper end, is therefore no sign that it's stable. In the other limit, if its carbon can also become graphite with no barrier, which may be too easy, the precursor alone first goes on depositing at 475 °C in rev-vdW-DF2. Near or below the simulated amounts of NH* and N*, DFT's layers rebuild the face or react, so their saturation is unsure, and a real face may go on reacting.", "rev-vdW-DF2": 748.0, "r²SCAN+rVV10": 673.0, "optB88-vdW": 673.0}, {"member": "NbCp(CO)4", "note": "No temperature can be given in r²SCAN+rVV10 and RPBE. The precursor's carbon has no sink in the model's main runs, so any that stays shuts the face, and limits the growth by assumption. A lack of deposition by the precursor alone, or a window's upper end, is therefore no sign that it's stable. In the other limit, if its carbon can also become graphite with no barrier, which may be too easy, the precursor alone first goes on depositing at 650 °C in rev-vdW-DF2. Near or below the simulated amounts of Nb(Cp)*, DFT's layers rebuild the face or react, so their saturation is unsure, and a real face may go on reacting.", "rev-vdW-DF2": 923.0, "optB88-vdW": 898.0}, {"member": "NbH3Cp2", "note": "No temperature can be given in r²SCAN+rVV10 and RPBE. The precursor's carbon has no sink in the model's main runs, so any that stays shuts the face, and limits the growth by assumption. A lack of deposition by the precursor alone, or a window's upper end, is therefore no sign that it's stable. In the other limit, if its carbon can also become graphite with no barrier, which may be too easy, the precursor alone first goes on depositing at 625 °C in rev-vdW-DF2. Near or below the simulated amounts of Nb(Cp)*, DFT's layers rebuild the face or react, so their saturation is unsure, and a real face may go on reacting.", "rev-vdW-DF2": 898.0, "optB88-vdW": 898.0}], "agreement": {"margin": 25.0, "all methods": {"on_each_member's_sign": {"agree": 4, "disagree": 0}, "on_each_pair's_order": {"agree": 4, "disagree": 0, "too_close_to_tell": 2}}, "optB88-vdW against rev-vdW-DF2": {"on_each_member's_sign": {"agree": 4, "disagree": 0}, "on_each_pair's_order": {"agree": 5, "disagree": 0, "too_close_to_tell": 1}, "mean_difference": -18.8, "mean_absolute_difference_as_percent_of_the_mean_size": 4.0, "mean_absolute_difference_in_changes_between_members_as_percent_of_their_mean_size": 27.1}, "r²SCAN+rVV10 against rev-vdW-DF2": {"on_each_member's_sign": {"agree": 2, "disagree": 0}, "on_each_pair's_order": {"agree": 0, "disagree": 0, "too_close_to_tell": 1}, "mean_difference": 0.0, "mean_absolute_difference_as_percent_of_the_mean_size": 11.4, "mean_absolute_difference_in_changes_between_members_as_percent_of_their_mean_size": 85.7}}}, {"quantity": "the width of the film's window of self-limited growth up to 400 °C, in K (25 for each temperature in it)", "methods_and_checks": ["Our own mean-field simulations of thermal ALD on one face of the film, every 25 °C from 50 to 650 °C, with rate constants from plane-wave DFT: rev-vdW-DF2's structures and vibrations, and each functional's single points. The model has only the film's own surface and buries free carbon only where a quantity says so, so it can miss the decomposition that ends a real window. It assumes that by-products never return, so that an uphill cycle can run, that a dose of Si or B limits itself, and that just one layer of a compound film can react in a cycle, and mixes freely. It also assumes that H and a co-reactant's own species don't crowd the precursor's, though in DFT's layers they do. Many windows rest on that, so a note gives rev-vdW-DF2's value with shared crowding where it differs. Each cycle has its own list of steps, whose choice can change a carbon-bearing precursor's growth hundreds of times, and decide whether there is any. A full layer can jam, since a step's products need their whole size in it, which can give a false lack of growth. Growth can be very sensitive to those sizes: making one residue 7% smaller cut one cycle's a hundredfold, and giving fragments that differ only in H their own sizes, in place of one, moved some onsets by over 200 K, in several functionals alike. Growth counts as the film's where it's near its composition, the precursor doesn't go on depositing with its residues, and no one foreign solid stays favoured, with over one atom a nm² of its foreign elements on the face, through all the doses (in unlimited growth, the precursor's) of the last cycle, or of most of the last ones where they swing. One usually is after some dose, so a real film may be impure. Growth doesn't count as self-limited where a longer dose of the precursor, or of a co-reactant with Al or Zn, was found to raise the deposit steeply, to several layers. All four functionals put every checked deposition from a halide, a carbonyl or RuO4 too far uphill, by about half of its enthalpy's mean size, so a lack of growth, or etching, may be false even where they agree. This model missed our pass mark against published processes (70% of each outcome right, and temperatures within 50 K, better than guessing their median and 75% in order). So did an earlier version, whose cases guided its changes. It ran at its own doses, on flat faces, and is fitted to no case, but wasn't built blind to any. Growth counted, self-limited or not, at any temperature that the paper tried, unless one foreign solid stayed favoured. The figures are rev-vdW-DF2's. Its new cases are too few for a pass. Of 6 processes that grew the metal, it grew it in 3, but all of those are just old cases with one more dose. In 6 that grew an oxide or a nitride, it grew no metal, but nothing else either. For 7 precursors, its temperatures of decomposition were a mean 219 K from the published ones (42% of the absolute temperature; +162 K with its sign), or 120 K (23%; +40 K) if their carbon can become graphite, against 85 K for guessing their median. Many of the published ones are only upper bounds, and one is disputed. On the old cases, which are no test of the changes, it grew the metal in 19 of the 24 that did (RPBE in 4, and rev-vdW-DF2 in 2 if every adsorbate crowds every other), and wrongly in 3 of the 11 that didn't. It was off by 78 K (16%; +58 K) in 18 lowest reported temperatures of growth, against 47 K for guessing, and by 267 K (50%; +255 K) in 8 of decomposition, or 126 K (24%; +37 K) with graphite, against 86 K. Temperatures outside 50 to 650 °C count as those ends, and without graphite 9 of the 15 precursors didn't decompose below 650 °C. Most of the processes that grew the metal burn the ligands of Ru, Rh or Ir, and none confirms the model's growth from a chloride, or of a silicide or an aluminide. The model also missed our pass mark on published processes for Co, Cu, Ni, Pt, W and four nitrides, with no silicide or aluminide among them. They were listed beforehand, but the model was then changed after runs on closely related cycles, and a few weren't calculated. In rev-vdW-DF2 it grew the metal in 13 of 15 that did (7 if every adsorbate crowds every other, and 4 in RPBE), though two of those were only a Cu precursor's own decomposition. The count stayed at 13 until more of nitrogen's steps were added, which made it 14, but that came after these results had been seen, so the gain is no test. It grew the metal in just 2 of 12 more that had been set aside as poorer tests. It grew a conducting nitride in 2 of 10 that did, and only from 450 °C. Of 28 that gave an oxide, another nitride or nothing, it wrongly grew the conductor in 11 (4 with that crowding), and nothing in 14. With O₂ or O₃ as the only co-reactant, all 12 processes of Co, Cu, Ni and W really gave oxides, but it gave the metal in 7. It was off by a mean 122 K (23% of the absolute temperature; +89 K with its sign) in 11 lowest reported temperatures of growth, most of all on the nitrides, against 79 K for guessing their median. In 11 temperatures of decomposition, many only bounds and none on Cu or Ni, it was off by 264 K (51%; +264 K), or 135 K (26%; +84 K) with graphite, against 66 K. Those figures count as 650 °C the 2 that didn't grow below that, and the 7 that didn't decompose (1 with graphite)."], "members": [{"member": "Nb(CH3)3Cl2", "note": "With shared crowding, 125 K. Any metal from the precursor by itself grows at this compound face's rates, though it would soon cover the face, so such growth may be false. The precursor's carbon has no sink in the model's main runs, so any that stays shuts the face, and limits the growth by assumption. A lack of deposition by the precursor alone, or a window's upper end, is therefore no sign that it's stable. Whether the film grows up to 400 °C in rev-vdW-DF2 is reversed if a metal atom can join or leave the film with one halogen, as at a kink. Near or below the simulated amounts of Si* and SiCl*, DFT's layers rebuild the face or react, so their saturation is unsure, and a real face may go on reacting.", "rev-vdW-DF2": 0.0, "r²SCAN+rVV10": 0.0, "optB88-vdW": 0.0, "RPBE": 0.0}, {"member": "Nb(CH3O)5", "note": "The precursor's carbon has no sink in the model's main runs, so any that stays shuts the face, and limits the growth by assumption. A lack of deposition by the precursor alone, or a window's upper end, is therefore no sign that it's stable. In the other limit, if its carbon can also become graphite with no barrier, which may be too easy, the precursor alone still stops up to 650 °C in rev-vdW-DF2. Other residues, or fragments that don't reach bare C, can still shut the face, so that is no sign of stability either. Near or below the simulated amounts of O*, Si* and SiCl*, DFT's layers rebuild the face or react, so their saturation is unsure, and a real face may go on reacting.", "rev-vdW-DF2": 0.0, "r²SCAN+rVV10": 0.0, "optB88-vdW": 0.0, "RPBE": 0.0}, {"member": "Nb(N(CH3)2)5", "note": "Any metal from the precursor by itself grows at this compound face's rates, though it would soon cover the face, so such growth may be false. The precursor's carbon has no sink in the model's main runs, so any that stays shuts the face, and limits the growth by assumption. A lack of deposition by the precursor alone, or a window's upper end, is therefore no sign that it's stable. In the other limit, if its carbon can also become graphite with no barrier, which may be too easy, the precursor alone first goes on depositing at 475 °C in rev-vdW-DF2. Near or below the simulated amounts of NH*, N*, Si* and SiCl*, DFT's layers rebuild the face or react, so their saturation is unsure, and a real face may go on reacting.", "rev-vdW-DF2": 0.0, "r²SCAN+rVV10": 0.0, "optB88-vdW": 0.0, "RPBE": 0.0}, {"member": "NbBr5", "note": "That rate is an upper bound, and the pressure can be several powers of ten off, so any etching, onset or end of growth there is unsure. In rev-vdW-DF2 at 175 to 400 °C a dose converts or removes nearly all of the main solid in the one layer within reach, so with a deeper reach it might go on. Near or below the simulated amounts of Br*, Cl*, H* and Si*, DFT's layers rebuild the face or react, so their saturation is unsure, and a real face may go on reacting.", "rev-vdW-DF2": 0.0, "r²SCAN+rVV10": 0.0, "RPBE": 0.0}, {"member": "NbCl5", "note": "That rate is an upper bound, and the pressure can be several powers of ten off, so any etching, onset or end of growth there is unsure. Whether the film grows up to 400 °C in rev-vdW-DF2 is reversed if a metal atom can join or leave the film with one halogen, as at a kink. In rev-vdW-DF2 at 200 to 400 °C a dose converts or removes nearly all of the main solid in the one layer within reach, so with a deeper reach it might go on. Near or below the simulated amounts of Cl* and Si*, DFT's layers rebuild the face or react, so their saturation is unsure, and a real face may go on reacting.", "rev-vdW-DF2": 0.0, "r²SCAN+rVV10": 0.0, "optB88-vdW": 0.0}, {"member": "NbCp(CO)4", "note": "The precursor's carbon has no sink in the model's main runs, so any that stays shuts the face, and limits the growth by assumption. A lack of deposition by the precursor alone, or a window's upper end, is therefore no sign that it's stable. In the other limit, if its carbon can also become graphite with no barrier, which may be too easy, the precursor alone first goes on depositing at 650 °C in rev-vdW-DF2. Near or below the simulated amounts of Nb(Cp)*, Si* and SiCl*, DFT's layers rebuild the face or react, so their saturation is unsure, and a real face may go on reacting.", "rev-vdW-DF2": 0.0, "r²SCAN+rVV10": 0.0, "optB88-vdW": 0.0, "RPBE": 0.0}, {"member": "NbF5", "note": "At 125 °C in optB88-vdW the cycles don't settle, but swing, and their mean is given. Such swings need the model's uniform layer, and may not be real. In rev-vdW-DF2 at 150 to 400 °C a dose converts or removes nearly all of the main solid in the one layer within reach, so with a deeper reach it might go on. Near or below the simulated amounts of Cl*, H* and Si*, DFT's layers rebuild the face or react, so their saturation is unsure, and a real face may go on reacting.", "rev-vdW-DF2": 325.0, "RPBE": 0.0}, {"member": "NbH3Cp2", "note": "The precursor's carbon has no sink in the model's main runs, so any that stays shuts the face, and limits the growth by assumption. A lack of deposition by the precursor alone, or a window's upper end, is therefore no sign that it's stable. In the other limit, if its carbon can also become graphite with no barrier, which may be too easy, the precursor alone first goes on depositing at 625 °C in rev-vdW-DF2. Near or below the simulated amounts of Nb(Cp)*, Si* and SiCl*, DFT's layers rebuild the face or react, so their saturation is unsure, and a real face may go on reacting.", "rev-vdW-DF2": 0.0, "r²SCAN+rVV10": 0.0, "optB88-vdW": 0.0, "RPBE": 0.0}, {"member": "NbI5", "note": "With shared crowding, 0 K. That rate is an upper bound, and the pressure can be several powers of ten off, so any etching, onset or end of growth there is unsure. In rev-vdW-DF2 NbI5's dose is over 10,000 times its vapour pressure at 50 to 75 °C, so it would probably just condense there. The model doesn't let it, so any growth there may be false. In rev-vdW-DF2 at 150 to 400 °C a dose converts or removes nearly all of the main solid in the one layer within reach, so with a deeper reach it might go on. Near or below the simulated amounts of Cl*, I* and Si*, DFT's layers rebuild the face or react, so their saturation is unsure, and a real face may go on reacting.", "r²SCAN+rVV10": 0.0, "RPBE": 0.0}]}]}